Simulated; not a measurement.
{"formula": "FrCeZnSe3", "space_group": "Cmcm", "property": "altermagnetism and spin splitting", "method": {"name": "r²SCAN+rVV10", "program": "dft", "known_error": "Its classing of a given order agreed with a second analysis for all 137 antiferromagnets in our tests, so it is as sure as the calculated order and structure."}, "notes": ["The values leave out spin–orbit coupling.", "The remaining notes are on the crystal's structure and ground state.", "Nearly all the compounds of Fr from which the hull is built are copies of like elements' compounds, so a missing competing phase is likelier than usual.", "r²SCAN leaves the 4f electron of trivalent Ce at the Fermi level, which can make an insulator a metal. A partly filled 4f shell has several states in r²SCAN, and a calculation can end in one that is up to 0.1 eV per atom above the lowest.", "r²SCAN+rVV10 can choose the wrong magnetic order, or give one to a crystal that really has none."], "caution": "The crystal's structure or ground state is in some doubt; see the notes after the results.", "structure": {"cell": {"a": 4.275, "b": 16.035, "c": 11.327}, "sites": [["Fr", "4c", 0, 0.2607, 0.25], ["Ce", "4a", 0, 0, 0], ["Zn", "4c", 0, 0.5409, 0.25], ["Se", "4c", 0, 0.9485, 0.25], ["Se", "8f", 0, 0.3803, 0.5666]], "relaxed_in": "r²SCAN+rVV10", "starting_structure": "a guess, made by putting other elements into another crystal's structure, with its cell estimated from like compounds, by learned potentials and a fit to DFT's volumes"}, "values": {"is_altermagnet": false, "largest_spin_moment_within_a_sphere_μB": 1.01, "best_other_order_less_best_altermagnet_meV_per_magnetic_atom": -0.7}, "ground_state": {"method": "r²SCAN+rVV10", "program": "dft", "energy_above_hull_meV_per_atom": 0, "magnetic_order": "antiferromagnetic"}, "notes_on_the_results": {"notes": ["In the calculated order, spins are opposed in all of the Ce–Ce pairs at 4.27 Å and in all at 5.66 Å. The real crystal's pattern can be another.", "It isn't an altermagnet, since a translation takes one spin's atoms to the other's, which makes the two spins' bands the same at every k-point. Of the orders that were searched, the best altermagnet lies 0.7 meV per Ce higher. That compares the best order of each sort on the structure and k-points of the search's rougher runs, and so leaves out what each gains by relaxing.", "The remaining notes are on the crystal's structure and ground state.", "Beside the open 4f shell of trivalent Ce, the gap in r²SCAN+rVV10 usually opens at the 4f levels, and one of this size was typically a third of HSE06's in our tests."]}}